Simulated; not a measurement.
{"material": "amorphous Si₄₀Al₃₀Sc₁₇La₁₃ oxide", "family": "silicate, aluminate and oxynitride glasses", "design": {"Al": 30, "Mg": 0, "Sr": 0, "La": 13, "Y": 0, "Sc": 17, "Ta": 0, "Ti": 0, "nitrogen": 0}, "nominal_atomic_percent": {"Si": 14.81, "Al": 11.11, "Sc": 6.3, "La": 4.82, "O": 62.96}, "method": "One small cell of this glass, which a learned potential quenched from the melt. r²SCAN in the DFT code relaxed the atoms without spin, in a cell whose volume the potential had set, and HSE06 was run on the result. A gap lies between a cell's highest filled and lowest empty levels at Γ, so tail and defect states count. The formation energy is from the elements' crystals and O₂ and N₂ molecules, with no correction. The quench is many orders of magnitude faster than any real melt's, and the glass has no hydrogen or pores, so a deposited film may be denser or lighter. This composition may crystallise or unmix when it is really melted.", "check_against_measurements": "None of these values has been checked against measurements.", "atoms_in_the_cell": {"Al": 9, "La": 4, "O": 51, "Sc": 5, "Si": 12}, "shows_crystalline_order": false, "formation_energy_ev_per_atom": -3.225, "r2scan_gap_ev": 4.813, "hse06_gap_ev": 6.069, "relaxation": {"converged": true, "steps": 13, "energy_change_ev": -0.129, "largest_force_left_ev_per_angstrom": 0.029}, "structure_from_the_learned_potential": {"cubic_cell_side_angstrom": 10.288, "positions_angstrom": {"Al": [[2.731, 7.066, 4.018], [8.877, 7.406, 3.902], [1.902, 4.545, 9.838], [8.794, 2.432, 5.764], [0.853, 3.174, 7.54], [8.265, 4.891, 4.095], [9.445, 4.188, 9.803], [4.522, 3.519, 0.884], [4.571, 9.648, 4.171]], "La": [[5.455, 2.793, 4.973], [1.188, 7.357, 0.94], [2.262, 1.347, 9.983], [8.75, 0.885, 8.99]], "O": [[2.48, 5.649, 2.953], [5.241, 4.814, 10.113], [9.988, 2.602, 4.546], [9.436, 2.568, 7.357], [2.361, 4.113, 8.212], [4.315, 0.853, 8.301], [1.864, 9.805, 1.105], [8.379, 5.087, 8.76], [2.808, 3.458, 0.559], [0.505, 3.029, 9.386], [0.933, 0.533, 3.429], [1.802, 8.306, 3.179], [4.668, 6.676, 1.665], [4.445, 3.704, 2.62], [7.038, 8.174, 1.322], [0.814, 4.433, 6.292], [1.788, 1.726, 7.118], [2.663, 9.594, 6.957], [8.377, 4.264, 2.516], [8.681, 10.073, 0.995], [8.396, 9.188, 7.553], [5.263, 8.923, 7.296], [8.594, 8.718, 4.898], [4.643, 0.451, 5.595], [1.85, 2.993, 3.03], [5.15, 4.076, 6.806], [3.466, 0.155, 3.118], [1.923, 6.529, 5.46], [4.275, 7.885, 4.265], [9.897, 2.18, 1.97], [9.727, 5.926, 4.544], [7.173, 1.896, 2.38], [2.887, 6.073, 10.125], [3.434, 4.029, 4.838], [7.659, 3.738, 5.269], [6.025, 9.553, 3.248], [4.887, 1.929, 0.263], [0.755, 0.01, 8.715], [6.635, 6.619, 7.64], [0.397, 5.296, 0.145], [4.01, 6.626, 7.21], [8.314, 3.012, 0.216], [6.558, 2.386, 8.41], [5.026, 7.468, 9.478], [0.139, 10.068, 6.143], [7.38, 6.424, 3.827], [9.282, 7.813, 10.024], [9.455, 7.788, 2.295], [10.049, 6.812, 7.0], [6.51, 0.162, 9.76], [8.0, 0.865, 5.814]], "Sc": [[6.718, 0.106, 1.562], [6.475, 4.479, 8.247], [3.237, 4.954, 6.636], [5.921, 7.497, 2.913], [8.57, 7.144, 8.204]], "Si": [[2.025, 9.875, 2.731], [8.589, 8.45, 1.048], [8.807, 9.752, 6.081], [5.618, 1.366, 9.201], [0.467, 5.933, 5.882], [2.975, 4.133, 3.283], [4.204, 10.089, 7.031], [4.486, 6.287, 0.135], [0.533, 2.098, 3.302], [5.229, 7.402, 7.848], [1.287, 0.187, 7.178], [8.388, 2.815, 1.84]]}}, "structure_relaxed_by_dft": {"cubic_cell_side_angstrom": 10.288, "positions_angstrom": {"Al": [[2.708, 7.008, 3.883], [8.955, 7.405, 3.809], [1.917, 4.68, 9.848], [8.85, 2.411, 5.725], [0.859, 3.182, 7.562], [8.3, 4.905, 4.108], [9.442, 4.277, 9.761], [4.471, 3.6, 0.933], [4.53, 9.61, 4.222]], "La": [[5.528, 2.719, 5.091], [1.11, 7.684, 0.47], [2.259, 1.526, 9.931], [8.705, 0.878, 8.984]], "O": [[2.573, 5.465, 3.057], [5.202, 4.879, 10.152], [10.061, 2.535, 4.523], [9.472, 2.512, 7.331], [2.42, 4.091, 8.255], [4.336, 0.822, 8.323], [1.943, 9.936, 1.023], [8.358, 5.094, 8.662], [2.757, 3.609, 0.639], [0.477, 3.107, 9.376], [0.861, 0.397, 3.353], [1.844, 8.207, 2.893], [4.668, 6.677, 1.739], [4.508, 3.59, 2.686], [6.982, 8.187, 1.398], [0.861, 4.475, 6.335], [1.784, 1.666, 7.335], [2.628, 9.547, 7.046], [8.442, 4.274, 2.535], [8.689, 10.019, 1.002], [8.326, 9.189, 7.449], [5.221, 8.873, 7.297], [8.713, 8.756, 4.782], [4.583, 0.416, 5.643], [1.956, 2.793, 3.058], [5.179, 4.103, 6.828], [3.434, 0.097, 3.161], [1.942, 6.578, 5.409], [4.231, 7.855, 4.269], [9.963, 2.197, 1.922], [9.767, 5.942, 4.539], [7.262, 1.894, 2.359], [2.873, 6.214, 10.15], [3.451, 3.805, 4.94], [7.716, 3.726, 5.264], [6.019, 9.552, 3.345], [4.778, 2.05, 0.2], [0.699, 10.148, 8.803], [6.552, 6.582, 7.654], [0.379, 5.462, 10.279], [3.908, 6.584, 7.387], [8.319, 3.107, 0.215], [6.55, 2.379, 8.417], [5.055, 7.532, 9.542], [0.121, 10.148, 6.183], [7.429, 6.445, 3.828], [9.086, 7.831, 9.906], [9.478, 7.709, 2.155], [10.076, 6.844, 6.992], [6.492, 0.246, 9.895], [7.983, 0.879, 5.727]], "Sc": [[6.778, 0.099, 1.676], [6.449, 4.487, 8.319], [3.254, 4.923, 6.656], [5.914, 7.495, 2.992], [8.495, 7.145, 8.083]], "Si": [[2.033, 9.824, 2.646], [8.516, 8.399, 1.018], [8.803, 9.771, 6.004], [5.589, 1.399, 9.246], [0.512, 5.972, 5.867], [3.033, 3.964, 3.376], [4.165, 10.055, 7.074], [4.47, 6.362, 0.199], [0.568, 1.993, 3.271], [5.164, 7.378, 7.909], [1.249, 0.128, 7.289], [8.454, 2.846, 1.819]]}}, "run_times": ["a learned potential's quench at 7 K/ps in LAMMPS, 4 melts to a run, 4 runs (397 to 402 atoms): 3,461 to 4,778 s each on 4 vCPUs (AMD EPYC).", "a learned potential's quench of 6 small cells in LAMMPS (81 atoms): 192 s on 4 vCPUs (AMD EPYC).", "r²SCAN relaxation, 6 runs (81 atoms): 34 to 121 s each on 16 vCPUs (AMD EPYC, Intel Xeon).", "r²SCAN single point, 6 runs (81 atoms): 9 to 16 s each on 16 vCPUs (Intel Xeon).", "HSE06 single point, 6 runs (81 atoms): 22 to 28 s each on 16 vCPUs (Intel Xeon)."]}